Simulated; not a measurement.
{"material": "Pnma SrCaSi(100) on I4/mmm BaO₂(110)", "family": "junctions of semiconductors and insulators", "design": {"substrate": "BaO2", "film": "SrCaSi", "fit": 1}, "method": "One abrupt interface between two stoichiometric slabs in vacuum, at 0 K, with the film strained to the substrate. Indices are on the axes of each space group's standard setting. Each crystal was relaxed beforehand in r²SCAN+rVV10 in VASP. The learned potential PET-MAD ranked its faces and endings, and with D3 chose the arrangement, and but for magnetic metals and some other magnets set the film's thinning and inner displacements and each slab's far face, which DFT holds as they are. r²SCAN+rVV10 in our DFT code (PAW, 480 eV, dipole correction) relaxed up to 6 Å on each side of the interface, and the same atoms of each slab alone, for up to three pairs of endings. The values are those of the pair with the highest work of separation less the cost of its two cuts, which is the potential's less what the bare slabs gain in DFT. Band edges are those of the unstrained bulk crystals in HSE06, plus any spin–orbit shift from r²SCAN in VASP, lined up by the atoms' potentials in each slab's middle, and followed to the interface along any field there.", "check_against_measurements": {"summary": "The valence offsets were compared with published measurements on 103 pairs, whatever face was measured, and the conduction offsets on 40, many of them derived from measured gaps. They were 0.91 and 0.93 eV off (root mean square). Half of the valence offsets were within 0.38 eV, but 19 missed by over 1 eV, and the worst by 3.9 eV. Sorted afterwards, those with a face that is said to be made neutral by a partly filled plane, or with a warning of a field, did no better than predicting no change, and those with a gap of over 6 eV were about 1.2 eV off. The work and the dipole are unchecked. About a fifth of the library was added after this comparison: most of its magnets, ordered alloys and semimetals, every crystal of over 24 atoms, and those with Pr, Nd or a noble gas.", "properties": {"valence offset": {"bar": "missed, with a mean error in a change of 0.92 eV, against a bar of 0.35 and 1.76 for predicting no change", "least_change_taken_as_resolved": "0.95 eV"}, "conduction offset": {"bar": "missed, with a mean error in a change of 0.70 eV, against a bar of 0.35 and 1.42 for predicting no change", "least_change_taken_as_resolved": "0.95 eV"}}}, "known_limit": "Our DFT code often warns that a k-mesh, which is shifted off Γ, lacks the crystal's symmetry. For 107 bulk crystals with that warning, the HSE06 gaps were within 0.1 eV of VASP's. Its effect on the slabs is untested.", "warnings": ["Nothing tests how far the two crystals would react in time, or whether this interface could be grown. Other faces, endings or oxygen contents can give very different values."], "caution": "Some of these results are doubtful; see the notes after them.", "substrate": {"formula": "BaO2", "space_group": "I4/mmm", "lattice_lengths_A": [3.79, 3.79, 6.813], "face": "(110)", "cells_in_the_ending": 1, "outer_planes_before_relaxing": "BaO₂, BaO₂ at 2.7 Å", "on_the_relaxed_bare_face": "each element's outermost atom lies at a depth of 0.0 Å for O and 0.0 Å for Ba", "hse06_gap_eV": 3.86, "r2scan_rvv10_gap_without_spin_orbit_coupling_eV": 2.68, "spin_orbit_coupling_included": true, "bare_ionisation_energy_eV": 4.48, "bare_electron_affinity_eV": 0.63}, "film": {"formula": "SrCaSi", "space_group": "Pnma", "lattice_lengths_A": [8.066, 4.911, 9.105], "face": "(100)", "cells_in_the_ending": 1, "outer_planes_before_relaxing": "Sr, Ca at 1.0 Å, Si₂ at 1.8 Å, Ca at 2.7 Å", "on_the_relaxed_bare_face": "each element's outermost atom lies at a depth of 0.0 Å for Sr, 0.6 Å for Ca and 1.2 Å for Si", "note": "The lattice lengths are the unstrained crystal's, and the bare levels the strained film's.", "hse06_gap_eV": 0.84, "r2scan_rvv10_gap_without_spin_orbit_coupling_eV": 0.67, "spin_orbit_coupling_included": true, "bare_ionisation_energy_eV": 2.24, "bare_electron_affinity_eV": 1.4}, "fit": "3 cells of SrCaSi(100) on 7 of BaO₂(110), with [001] along [3-3-1], in 127.8 Å² and 255 atoms; the film is strained by −0.2% and −4.5% in the plane and +1.8% along its normal", "values": {"valence_offset_eV": 2.89, "conduction_offset_eV": -0.12, "work_of_separation_J_per_m2": 1.14, "shortest_distance_across_A": 2.15, "interface_dipole_eV": 0.65, "alignment": "between types I and II, as the two conduction edges are nearly level"}, "standard_errors": {}, "definitions": {"valence_offset_eV": "The film's valence edge less the substrate's.", "conduction_offset_eV": "The film's conduction edge less the substrate's.", "work_of_separation_J_per_m2": "The energy to part the interface into two relaxed slabs, with the film still strained.", "shortest_distance_across_A": "The shortest distance between an atom of the substrate and one of the film.", "interface_dipole_eV": "How far joining raises the film's levels against the substrate's, from where a common vacuum level puts them."}, "search": ["the learned potential PET-MAD, with D3's dispersion, relaxed 32 placings, and has a work of separation of 1.31 J/m² for this one", "BaO₂ ends, before relaxing and in one cell of its face, in BaO₂, BaO₂ at 2.7 Å", "SrCaSi ends, before relaxing and in one cell of its face, in Sr, Ca at 1.0 Å, Si₂ at 1.8 Å, Ca at 2.7 Å"], "other_endings": [], "bonding": "shortest distance across 2.15 Å (Ca–O, the film's atom first); contacts within 1.17 times their covalent radii and 0.7 Å of both atoms' shortest: Ca–O 4.7 per nm² at 2.15–2.48 Å, Sr–O 5.5 per nm² at 2.32–2.53 Å, Si–Ba 1.6 per nm² at 3.51–3.78 Å", "structure": {"cell_A": [[2.295, 8.425, 0.0], [-14.023, 4.213, 0.0], [0.0, 0.0, 56.0]], "symbols": "Ba O O Ba O O Ba O O Ba O O Ba O O Ba O O Ba O O Ba O O Ba O O Ba O O Ba O O Ba O O Ba O O Ba O O Ba O O Ba O O Ba O O Ba O O Ba O O Ba O O Ba O O Ba O O Ba O O Ba O O Ba O O Ba O O Ba O O Ba O O Ba O O Ba O O Ba O O Ba O O Ba O O Ba O O Ba O O Ba O O Ba O O Ba O O Ba O O Ba O O Ba O O Ba O O Ba O O Ba O O Ba O O Ba O O Ba O O Ba O O Ba O O Sr Ca Si Si Ca Sr Sr Ca Si Si Ca Sr Sr Ca Si Si Ca Sr Sr Ca Si Si Ca Sr Sr Ca Si Si Ca Sr Sr Ca Si Si Ca Sr Sr Ca Si Si Ca Sr Sr Ca Si Si Ca Sr Sr Ca Si Si Ca Sr Sr Ca Si Si Ca Sr Sr Ca Si Si Ca Sr Sr Ca Si Si Ca Sr Sr Ca Si Si Ca Sr Sr Ca Si Si Ca Sr Sr Ca Si Si Ca Sr Sr Ca Si Si Ca Sr Sr Ca Si Si Ca Sr Sr Ca Si Si Ca Sr", "substrate_atoms": 147, "positions_from_the_learned_potential_A": [[-10.71, 8.42, 6.98], [-7.45, 5.86, 6.99], [-8.61, 6.77, 6.99], [-8.03, 6.32, 9.63], [-10.12, 7.97, 9.59], [-5.94, 4.67, 9.6], [-9.69, 4.21, 12.31], [-7.45, 5.86, 12.31], [-8.62, 6.78, 12.31], [-8.03, 6.32, 14.99], [-10.12, 7.96, 14.99], [-5.94, 4.67, 14.99], [-9.69, 4.21, 17.67], [-7.45, 5.86, 17.67], [-8.62, 6.78, 17.67], [-8.05, 6.32, 20.33], [-10.14, 7.96, 20.36], [-5.92, 4.73, 20.36], [-9.77, 3.89, 22.99], [-7.48, 5.96, 22.97], [-8.93, 6.27, 22.89], [-11.73, 12.63, 6.98], [-8.47, 10.07, 6.99], [-9.63, 10.99, 6.99], [-9.05, 10.53, 9.63], [-11.14, 12.18, 9.59], [-6.96, 8.88, 9.6], [-10.71, 8.43, 12.31], [-8.47, 10.07, 12.31], [-9.64, 10.99, 12.31], [-9.05, 10.53, 14.99], [-11.14, 12.18, 14.99], [-6.96, 8.89, 14.99], [-10.71, 8.43, 17.67], [-8.47, 10.07, 17.67], [-9.64, 10.99, 17.67], [-9.08, 10.52, 20.29], [-11.17, 12.16, 20.35], [-6.96, 8.9, 20.55], [-10.52, 8.34, 22.96], [-8.24, 8.67, 24.24], [-9.67, 10.97, 23.13], [-6.37, 8.42, 6.98], [-3.11, 5.86, 6.99], [-4.28, 6.77, 6.99], [-3.7, 6.32, 9.63], [-5.79, 7.97, 9.59], [-1.6, 4.67, 9.6], [-5.35, 4.21, 12.31], [-3.11, 5.86, 12.31], [-4.28, 6.78, 12.31], [-3.7, 6.32, 14.99], [-5.79, 7.96, 14.99], [-1.61, 4.67, 14.99], [-5.35, 4.21, 17.67], [-3.11, 5.86, 17.67], [-4.28, 6.78, 17.67], [-3.7, 6.35, 20.29], [-5.77, 7.98, 20.44], [-1.6, 4.71, 20.38], [-5.52, 4.37, 22.95], [-3.02, 5.85, 23.3], [-4.06, 6.89, 23.35], [-9.69, 4.21, 6.98], [-4.13, 10.07, 6.99], [-7.59, 2.56, 6.99], [-4.72, 10.53, 9.63], [-9.1, 3.75, 9.59], [-2.62, 8.88, 9.6], [-6.37, 8.43, 12.31], [-4.13, 10.07, 12.31], [-7.6, 2.57, 12.31], [-4.72, 10.53, 14.99], [-9.1, 3.75, 14.99], [-2.63, 8.89, 14.99], [-6.37, 8.43, 17.67], [-4.13, 10.07, 17.67], [-7.6, 2.57, 17.67], [-7.01, 2.12, 20.29], [-9.13, 3.72, 20.39], [-2.59, 8.88, 20.39], [-6.08, 8.54, 23.16], [-3.96, 10.26, 22.97], [-7.51, 2.63, 22.9], [-1.02, 4.21, 6.98], [-11.78, 5.86, 6.99], [-12.95, 6.77, 6.99], [-12.37, 6.32, 9.63], [-0.44, 3.75, 9.59], [-10.27, 4.67, 9.6], [0.0, 0.0, 12.31], [-11.78, 5.86, 12.31], [-12.95, 6.78, 12.31], [-12.37, 6.32, 14.99], [-0.43, 3.75, 14.99], [-10.27, 4.67, 14.99], [0.0, 0.0, 17.67], [-11.78, 5.86, 17.67], [-12.95, 6.78, 17.67], [-12.35, 6.29, 20.31], [-0.44, 3.77, 20.37], [-10.33, 4.62, 20.39], [-11.62, 12.48, 22.94], [-11.88, 5.83, 23.18], [-13.01, 6.79, 22.98], [-2.04, 8.42, 6.98], [1.22, 5.86, 6.99], [0.06, 6.77, 6.99], [0.64, 6.32, 9.63], [-1.46, 7.97, 9.59], [-11.29, 8.88, 9.6], [-1.02, 4.21, 12.31], [1.22, 5.86, 12.31], [0.05, 6.78, 12.31], [0.64, 6.32, 14.99], [-1.45, 7.96, 14.99], [-11.29, 8.89, 14.99], [-1.02, 4.21, 17.67], [1.22, 5.86, 17.67], [0.05, 6.78, 17.67], [0.65, 6.3, 20.27], [-1.41, 7.96, 20.43], [-11.31, 8.88, 20.39], [-1.01, 4.22, 22.92], [1.2, 5.82, 23.26], [0.06, 6.77, 23.38], [-5.35, 4.21, 6.98], [-2.09, 1.65, 6.99], [-3.26, 2.56, 6.99], [-2.68, 2.1, 9.63], [-4.77, 3.75, 9.59], [-0.58, 0.46, 9.6], [-2.04, 8.43, 12.31], [-2.09, 1.65, 12.31], [-3.26, 2.57, 12.31], [-2.68, 2.11, 14.99], [-4.77, 3.75, 14.99], [-0.59, 0.46, 14.99], [-2.04, 8.43, 17.67], [-2.09, 1.65, 17.67], [-3.26, 2.57, 17.67], [-2.68, 2.13, 20.26], [-4.74, 3.81, 20.4], [-0.62, 0.45, 20.4], [-1.97, 8.55, 22.95], [-2.18, 1.8, 23.4], [-3.29, 2.67, 22.88], [-9.38, 10.55, 49.02], [-10.38, 7.02, 48.41], [-12.21, 9.51, 47.79], [-10.99, 4.53, 47.09], [-11.44, 12.24, 46.57], [-12.87, 7.1, 45.61], [-9.7, 9.42, 45.22], [-11.1, 4.33, 44.12], [-11.57, 11.95, 43.52], [-10.38, 7.03, 43.15], [-12.29, 9.25, 42.5], [-13.19, 5.91, 41.46], [-9.39, 10.61, 41.1], [-10.29, 7.26, 40.07], [-12.19, 9.48, 39.41], [-11.0, 4.57, 39.05], [-11.48, 12.18, 38.39], [-12.87, 7.1, 37.36], [-9.7, 9.42, 37.0], [-11.1, 4.34, 35.97], [-11.57, 11.95, 35.31], [-10.38, 7.03, 34.94], [-12.29, 9.25, 34.29], [-13.19, 5.91, 33.25], [-9.39, 10.61, 32.89], [-10.29, 7.26, 31.86], [-12.19, 9.48, 31.2], [-11.0, 4.57, 30.84], [-11.46, 12.21, 30.15], [-12.89, 7.22, 29.12], [-9.69, 9.5, 28.84], [-10.99, 4.44, 27.77], [-11.42, 12.05, 27.1], [-10.53, 7.26, 27.04], [0.78, 6.18, 25.52], [-12.91, 6.36, 25.41], [-0.03, 7.75, 49.02], [-1.03, 4.21, 48.41], [-2.86, 6.7, 47.79], [-1.64, 1.72, 47.09], [-2.1, 9.43, 46.57], [-3.52, 4.29, 45.61], [-0.35, 6.61, 45.22], [-1.75, 1.52, 44.12], [-2.22, 9.14, 43.52], [-1.03, 4.23, 43.15], [-2.94, 6.44, 42.5], [-3.84, 3.1, 41.46], [-0.04, 7.8, 41.1], [-0.94, 4.45, 40.07], [-2.84, 6.67, 39.41], [-1.66, 1.76, 39.05], [-2.13, 9.37, 38.39], [-3.52, 4.29, 37.36], [-0.35, 6.61, 37.0], [-1.75, 1.53, 35.97], [-2.22, 9.14, 35.31], [-1.03, 4.23, 34.94], [-2.94, 6.44, 34.29], [-3.84, 3.1, 33.25], [-0.04, 7.8, 32.89], [-0.94, 4.45, 31.86], [-2.84, 6.67, 31.2], [-1.66, 1.76, 30.84], [-2.19, 9.38, 30.12], [-3.61, 4.33, 29.05], [-0.51, 6.57, 28.83], [-1.71, 1.38, 27.8], [-2.18, 8.9, 27.12], [-1.08, 4.21, 26.77], [-3.19, 6.47, 25.58], [-3.44, 2.81, 25.32], [-4.71, 9.15, 49.02], [-5.7, 5.62, 48.41], [-7.53, 8.11, 47.79], [-6.32, 3.13, 47.09], [-6.77, 10.83, 46.57], [-8.19, 5.69, 45.61], [-5.03, 8.01, 45.22], [-6.42, 2.92, 44.12], [-6.9, 10.55, 43.52], [-5.71, 5.63, 43.15], [-7.62, 7.85, 42.5], [-8.51, 4.5, 41.46], [-4.71, 9.2, 41.1], [-5.61, 5.86, 40.07], [-7.52, 8.08, 39.41], [-6.33, 3.16, 39.05], [-6.8, 10.77, 38.39], [-8.2, 5.69, 37.36], [-5.03, 8.01, 37.0], [-6.43, 2.93, 35.97], [-6.9, 10.55, 35.31], [-5.71, 5.63, 34.94], [-7.62, 7.85, 34.29], [-8.51, 4.5, 33.25], [-4.71, 9.2, 32.89], [-5.61, 5.86, 31.86], [-7.52, 8.08, 31.2], [-6.33, 3.16, 30.84], [-6.76, 10.78, 30.18], [-8.12, 5.67, 29.11], [-5.16, 8.01, 28.49], [-6.52, 2.78, 27.34], [-6.99, 10.57, 27.25], [-5.59, 5.43, 26.77], [-9.24, 10.22, 25.28], [-8.13, 6.62, 25.3]], "relaxed_positions_A": [[-10.71, 8.42, 6.98], [-7.45, 5.86, 6.99], [-8.61, 6.77, 6.99], [-8.03, 6.32, 9.63], [-10.12, 7.97, 9.59], [-5.94, 4.67, 9.6], [-9.69, 4.21, 12.31], [-7.45, 5.86, 12.31], [-8.62, 6.78, 12.31], [-8.03, 6.32, 14.99], [-10.12, 7.96, 14.99], [-5.94, 4.67, 14.99], [-9.69, 4.21, 17.67], [-7.45, 5.86, 17.67], [-8.62, 6.78, 17.67], [-8.0, 6.37, 20.41], [-10.15, 7.96, 20.31], [-5.92, 4.7, 20.33], [-9.77, 3.84, 23.01], [-7.67, 5.7, 22.97], [-9.03, 6.23, 22.87], [-11.73, 12.63, 6.98], [-8.47, 10.07, 6.99], [-9.63, 10.99, 6.99], [-9.05, 10.53, 9.63], [-11.14, 12.18, 9.59], [-6.96, 8.88, 9.6], [-10.71, 8.43, 12.31], [-8.47, 10.07, 12.31], [-9.64, 10.99, 12.31], [-9.05, 10.53, 14.99], [-11.14, 12.18, 14.99], [-6.96, 8.89, 14.99], [-10.71, 8.43, 17.67], [-8.47, 10.07, 17.67], [-9.64, 10.99, 17.67], [-9.05, 10.5, 20.33], [-11.18, 12.15, 20.32], [-6.95, 8.89, 20.26], [-10.48, 8.35, 22.98], [-8.08, 8.67, 24.28], [-9.68, 10.89, 23.08], [-6.37, 8.42, 6.98], [-3.11, 5.86, 6.99], [-4.28, 6.77, 6.99], [-3.7, 6.32, 9.63], [-5.79, 7.97, 9.59], [-1.6, 4.67, 9.6], [-5.35, 4.21, 12.31], [-3.11, 5.86, 12.31], [-4.28, 6.78, 12.31], [-3.7, 6.32, 14.99], [-5.79, 7.96, 14.99], [-1.61, 4.67, 14.99], [-5.35, 4.21, 17.67], [-3.11, 5.86, 17.67], [-4.28, 6.78, 17.67], [-3.75, 6.38, 20.37], [-5.79, 7.98, 20.29], [-1.59, 4.71, 20.33], [-5.54, 4.45, 23.0], [-3.02, 5.87, 23.29], [-4.03, 6.95, 23.4], [-9.69, 4.21, 6.98], [-4.13, 10.07, 6.99], [-7.59, 2.56, 6.99], [-4.72, 10.53, 9.63], [-9.1, 3.75, 9.59], [-2.62, 8.88, 9.6], [-6.37, 8.43, 12.31], [-4.13, 10.07, 12.31], [-7.6, 2.57, 12.31], [-4.72, 10.53, 14.99], [-9.1, 3.75, 14.99], [-2.63, 8.89, 14.99], [-6.37, 8.43, 17.67], [-4.13, 10.07, 17.67], [-7.6, 2.57, 17.67], [-7.05, 2.05, 20.4], [-9.13, 3.73, 20.37], [-2.56, 8.87, 20.35], [-5.64, 8.9, 24.45], [-3.86, 10.3, 22.98], [-7.46, 2.58, 22.96], [-1.02, 4.21, 6.98], [-11.78, 5.86, 6.99], [-12.95, 6.77, 6.99], [-12.37, 6.32, 9.63], [-0.44, 3.75, 9.59], [-10.27, 4.67, 9.6], [0.0, 0.0, 12.31], [-11.78, 5.86, 12.31], [-12.95, 6.78, 12.31], [-12.37, 6.32, 14.99], [-0.43, 3.75, 14.99], [-10.27, 4.67, 14.99], [0.0, 0.0, 17.67], [-11.78, 5.86, 17.67], [-12.95, 6.78, 17.67], [-12.33, 6.28, 20.37], [-0.44, 3.77, 20.32], [-10.34, 4.58, 20.35], [-11.62, 12.45, 22.96], [-11.9, 5.81, 23.14], [-13.05, 6.74, 22.94], [-2.04, 8.42, 6.98], [1.22, 5.86, 6.99], [0.06, 6.77, 6.99], [0.64, 6.32, 9.63], [-1.46, 7.97, 9.59], [-11.29, 8.88, 9.6], [-1.02, 4.21, 12.31], [1.22, 5.86, 12.31], [0.05, 6.78, 12.31], [0.64, 6.32, 14.99], [-1.45, 7.96, 14.99], [-11.29, 8.89, 14.99], [-1.02, 4.21, 17.67], [1.22, 5.86, 17.67], [0.05, 6.78, 17.67], [0.66, 6.29, 20.32], [-1.42, 7.93, 20.38], [-11.31, 8.87, 20.36], [-1.02, 4.21, 22.93], [1.23, 5.76, 23.25], [0.1, 6.73, 23.35], [-5.35, 4.21, 6.98], [-2.09, 1.65, 6.99], [-3.26, 2.56, 6.99], [-2.68, 2.1, 9.63], [-4.77, 3.75, 9.59], [-0.58, 0.46, 9.6], [-2.04, 8.43, 12.31], [-2.09, 1.65, 12.31], [-3.26, 2.57, 12.31], [-2.68, 2.11, 14.99], [-4.77, 3.75, 14.99], [-0.59, 0.46, 14.99], [-2.04, 8.43, 17.67], [-2.09, 1.65, 17.67], [-3.26, 2.57, 17.67], [-2.69, 2.15, 20.3], [-4.73, 3.83, 20.38], [-0.62, 0.43, 20.37], [-1.92, 8.51, 22.96], [-2.2, 1.82, 23.4], [-3.3, 2.68, 22.85], [-9.34, 10.61, 49.02], [-10.34, 7.07, 48.41], [-12.17, 9.56, 47.79], [-10.95, 4.59, 47.1], [-11.41, 12.29, 46.58], [-12.83, 7.15, 45.62], [-9.66, 9.47, 45.22], [-11.06, 4.38, 44.12], [-11.53, 12.0, 43.52], [-10.34, 7.09, 43.16], [-12.25, 9.31, 42.5], [-13.15, 5.96, 41.47], [-9.35, 10.66, 41.11], [-10.25, 7.32, 40.08], [-12.16, 9.53, 39.42], [-10.97, 4.62, 39.06], [-11.44, 12.23, 38.4], [-12.83, 7.15, 37.36], [-9.67, 9.47, 37.0], [-11.06, 4.39, 35.97], [-11.53, 12.0, 35.31], [-10.34, 7.09, 34.95], [-12.25, 9.31, 34.29], [-13.15, 5.96, 33.26], [-9.35, 10.66, 32.9], [-10.25, 7.32, 31.86], [-12.16, 9.53, 31.21], [-10.97, 4.62, 30.85], [-11.44, 12.25, 30.16], [-12.86, 7.23, 29.15], [-9.68, 9.59, 28.86], [-10.94, 4.52, 27.74], [-11.36, 12.08, 27.07], [-10.58, 7.46, 26.87], [0.85, 6.15, 25.53], [-12.93, 6.35, 25.38], [0.01, 7.8, 49.02], [-0.99, 4.27, 48.41], [-2.82, 6.76, 47.79], [-1.6, 1.78, 47.1], [-2.06, 9.48, 46.58], [-3.48, 4.34, 45.62], [-0.31, 6.66, 45.22], [-1.71, 1.57, 44.12], [-2.18, 9.19, 43.52], [-0.99, 4.28, 43.16], [-2.9, 6.5, 42.5], [-3.8, 3.15, 41.47], [-0.0, 7.85, 41.11], [-0.9, 4.51, 40.08], [-2.81, 6.72, 39.42], [-1.62, 1.81, 39.06], [-2.09, 9.42, 38.4], [-3.49, 4.34, 37.36], [-0.32, 6.66, 37.0], [-1.71, 1.58, 35.97], [-2.18, 9.19, 35.31], [-0.99, 4.28, 34.95], [-2.9, 6.5, 34.29], [-3.8, 3.15, 33.26], [-0.0, 7.85, 32.9], [-0.9, 4.51, 31.86], [-2.81, 6.72, 31.21], [-1.62, 1.81, 30.85], [-2.14, 9.4, 30.15], [-3.53, 4.34, 29.14], [-0.45, 6.58, 28.82], [-1.7, 1.4, 27.79], [-2.22, 8.91, 27.11], [-1.07, 4.21, 26.72], [-3.05, 6.4, 25.61], [-3.5, 2.8, 25.32], [-4.67, 9.2, 49.02], [-5.66, 5.67, 48.41], [-7.49, 8.16, 47.79], [-6.28, 3.18, 47.1], [-6.73, 10.89, 46.58], [-8.15, 5.75, 45.62], [-4.99, 8.07, 45.22], [-6.38, 2.98, 44.12], [-6.86, 10.6, 43.52], [-5.67, 5.68, 43.16], [-7.58, 7.9, 42.5], [-8.48, 4.56, 41.47], [-4.68, 9.26, 41.11], [-5.57, 5.91, 40.08], [-7.48, 8.13, 39.42], [-6.29, 3.22, 39.06], [-6.76, 10.82, 38.4], [-8.16, 5.75, 37.36], [-4.99, 8.07, 37.0], [-6.39, 2.99, 35.97], [-6.86, 10.6, 35.31], [-5.67, 5.68, 34.95], [-7.58, 7.9, 34.29], [-8.48, 4.56, 33.26], [-4.68, 9.26, 32.9], [-5.57, 5.91, 31.86], [-7.48, 8.13, 31.21], [-6.29, 3.22, 30.85], [-6.74, 10.83, 30.21], [-8.1, 5.77, 29.17], [-5.1, 8.0, 28.57], [-6.43, 2.86, 27.61], [-6.91, 10.64, 27.21], [-5.55, 5.45, 26.7], [-9.22, 10.17, 25.32], [-8.17, 6.56, 25.23]], "largest_force_eV_per_A": 0.106}, "notes_on_the_results": {"warnings": ["The joined cell has next to no gap in r²SCAN, so the offsets depend on how the states there are filled.", "The joined cell has rearranged, moving an atom of O in BaO₂ by 1.9 Å and an atom of Ca in SrCaSi by 2.9 Å, and another search could end elsewhere.", "The crystals have begun to react or mix, and the values include that. These atoms have lost at least half of their shortest bonds to their own crystal, and are bonded to the other: 2 O of BaO₂ (from O to Ca) and 1 Ba of BaO₂ (from O to Si)."]}, "run_times": ["structure search with the learned potential PET-MAD and D3 (255 atoms): 603 s on 16 vCPUs (AMD EPYC).", "r²SCAN+rVV10 potentials and edges of a bulk crystal in our DFT code, 2 runs (3 to 12 atoms): 4 to 6 s each on 16 vCPUs (AMD EPYC, Intel Xeon).", "HSE06 band edges of a bulk crystal in our DFT code, 2 runs (3 to 12 atoms): 8 to 9 s each on 16 vCPUs (AMD EPYC).", "r²SCAN+rVV10 relaxation of a slab in our DFT code, 3 runs (108 to 255 atoms): 90 to 2,522 s each on 16 vCPUs (AMD EPYC).", "r²SCAN+rVV10 single point of a slab in our DFT code (255 atoms): 381 s on 60 vCPUs (AMD EPYC).", "r²SCAN+rVV10 single point of a slab in our DFT code, 2 runs (108 to 147 atoms): 97 to 161 s each on 16 vCPUs (Intel Xeon)."]}